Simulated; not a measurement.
{"material": "P4₂/mbc PdSe(001) on I4₁/a BaMoO₄(001)", "family": "junctions of semiconductors and insulators", "design": {"substrate": "BaMoO4", "film": "PdSe", "fit": 1}, "method": "One abrupt interface between two stoichiometric slabs in vacuum, at 0 K, with the film strained to the substrate. Indices are on the axes of each space group's standard setting. Each crystal was relaxed beforehand in r²SCAN+rVV10 in VASP. The learned potential PET-MAD ranked its faces and endings, and with D3 chose the arrangement, and but for magnetic metals and some other magnets set the film's thinning and inner displacements and each slab's far face, which DFT holds as they are. r²SCAN+rVV10 in our DFT code (PAW, 480 eV, dipole correction) relaxed up to 6 Å on each side of the interface, and the same atoms of each slab alone, for up to three pairs of endings. The values are those of the pair with the highest work of separation less the cost of its two cuts, which is the potential's less what the bare slabs gain in DFT. That pair's bare film is then compared, by its shape, with a table, made once beforehand, of the substrates that this library's calculations relaxed for the same cut of its face. Here the most like of them lies clearly above the lowest in a cell that tiles this one, of those with no more paired anions. So the film is also started from that lowest slab, strained to fit, and relaxed and run in the same way as the search's. It ends 0.20 J/m² lower, so the work of separation, the film's bare levels and the dipole are that film's. The field that carries the film's band edges to the interface in the joined cell is still fitted with the search's own film. Band edges are those of the unstrained bulk crystals in HSE06, plus any spin–orbit shift, lined up by the atoms' potentials in each slab's middle, and followed to the interface along any field there. The spin–orbit shifts of BaMoO₄ and PdSe are from r²SCAN in VASP. A bare slab's levels follow its field only until a band edge reaches the Fermi level, but the dipole follows it all the way, as the joined cell's levels do.", "check_against_measurements": {"summary": "The valence offsets were compared with published measurements on 103 pairs, whatever face was measured, and the conduction offsets on 40, many of them derived from measured gaps. They were 0.91 and 0.93 eV off (root mean square). Half of the valence offsets were within 0.38 eV, but 19 missed by over 1 eV, and the worst by 3.9 eV. Sorted afterwards, those with a face that is said to be made neutral by a partly filled plane, or with a warning of a field, did no better than predicting no change, and those with a gap of over 6 eV were about 1.2 eV off. The work and the dipole are unchecked. About a fifth of the library was added after this comparison: most of its magnets, ordered alloys and semimetals, every crystal of over 24 atoms, and those with Pr, Nd or a noble gas.", "properties": {"valence offset": {"bar": "missed, with a mean error in a change of 0.92 eV, against a bar of 0.35 and 1.76 for predicting no change", "least_change_taken_as_resolved": "0.95 eV"}, "conduction offset": {"bar": "missed, with a mean error in a change of 0.70 eV, against a bar of 0.35 and 1.42 for predicting no change", "least_change_taken_as_resolved": "0.95 eV"}}}, "known_limit": "Our DFT code often warns that a k-mesh, which is shifted off Γ, lacks the crystal's symmetry. For 107 bulk crystals with that warning, the HSE06 gaps were within 0.1 eV of VASP's. Its effect on the slabs is untested.", "warnings": ["Only those faces of PdSe that have small cells were tried, so it may have one of lower energy.", "Nothing tests how far the two crystals would react in time, or whether this interface could be grown. Other faces, endings or oxygen contents can give very different values."], "caution": "Some of these results are doubtful; see the notes after them.", "substrate": {"formula": "BaMoO4", "space_group": "I4_1/a", "lattice_lengths_A": [5.588, 5.588, 12.626], "face": "(001)", "cells_in_the_ending": 1, "outer_planes_before_relaxing": "O₂, BaMo at 1.0 Å, O₂ at 2.0 Å", "on_the_relaxed_bare_face": "each element's outermost atom lies at a depth of 0.0 Å for O, 0.9 Å for Ba and 1.0 Å for Mo", "hse06_gap_eV": 5.52, "r2scan_rvv10_gap_without_spin_orbit_coupling_eV": 4.45, "spin_orbit_coupling_included": true, "bare_ionisation_energy_eV": 7.99, "bare_electron_affinity_eV": 2.47}, "film": {"formula": "PdSe", "space_group": "P4_2/mbc", "lattice_lengths_A": [11.649, 11.649, 7.026], "face": "(001)", "cells_in_the_ending": 1, "outer_planes_before_relaxing": "Pd₄, Pd₄Se₈ at 1.7 Å, Se₄ at 1.9 Å (the cut goes through a plane of Pd₈, and leaves it partly filled, with Pd₄)", "on_the_relaxed_bare_face": "each element's outermost atom lies at a depth of 0.0 Å for Se and 1.1 Å for Pd", "note": "The lattice lengths are the unstrained crystal's, and the bare levels the strained film's.", "hse06_gap_eV": 0.89, "r2scan_rvv10_gap_without_spin_orbit_coupling_eV": 0.36, "spin_orbit_coupling_included": true, "bare_ionisation_energy_eV": null, "bare_electron_affinity_eV": null}, "fit": "1 cell of PdSe(001) on 4 of BaMoO₄(001), with [100] along [100], in 124.9 Å² and 312 atoms; the film is strained by −4.0% and −4.0% in the plane and +5.1% along its normal", "values": {"valence_offset_eV": null, "conduction_offset_eV": null, "work_of_separation_J_per_m2": 0.47, "shortest_distance_across_A": 2.19, "interface_dipole_eV": null, "alignment": null}, "standard_errors": {}, "definitions": {"valence_offset_eV": "The film's valence edge less the substrate's.", "conduction_offset_eV": "The film's conduction edge less the substrate's.", "work_of_separation_J_per_m2": "The energy to part the interface into two relaxed slabs, with the film still strained.", "shortest_distance_across_A": "The shortest distance between an atom of the substrate and one of the film.", "interface_dipole_eV": "How far joining raises the film's levels against the substrate's, from where a common vacuum level puts them."}, "search": ["the learned potential PET-MAD, with D3's dispersion, relaxed 32 placings, and has a work of separation of 0.69 J/m² for this one, against its own bare slabs", "BaMoO₄ ends, before relaxing and in one cell of its face, in O₂, BaMo at 1.0 Å, O₂ at 2.0 Å", "PdSe ends, before relaxing and in one cell of its face, in Pd₄, Pd₄Se₈ at 1.7 Å, Se₄ at 1.9 Å (the cut goes through a plane of Pd₈, and leaves it partly filled, with Pd₄)"], "other_endings": [], "bonding": "shortest distance across 2.19 Å (Pd–O, the film's atom first); contacts within 1.17 times their covalent radii and 0.7 Å of both atoms' shortest: Pd–O 4.8 per nm² at 2.19–2.25 Å, Se–Ba 1.6 per nm² at 3.86–3.87 Å", "structure": {"cell_A": [[11.176, 0.0, 0.0], [0.0, 11.176, 0.0], [0.0, 0.0, 57.6]], "symbols": "O O Ba Mo O O O O Ba Mo O O O O Ba Mo O O O O Ba Mo O O O O Ba Mo O O O O Ba Mo O O O O Ba Mo O O O O Ba Mo O O O O Ba Mo O O O O Ba Mo O O O O Ba Mo O O O O Ba Mo O O O O Ba Mo O O O O Ba Mo O O O O Ba Mo O O O O Ba Mo O O O O Ba Mo O O O O Ba Mo O O O O Ba Mo O O O O Ba Mo O O O O Ba Mo O O O O Ba Mo O O O O Ba Mo O O O O Ba Mo O O Pd Pd Pd Pd Se Se Se Se Pd Pd Pd Pd Se Se Se Se Se Se Se Se Pd Pd Pd Pd Pd Pd Pd Pd Se Se Se Se Pd Pd Pd Pd Se Se Se Se Se Se Se Se Pd Pd Pd Pd Pd Pd Pd Pd Se Se Se Se Pd Pd Pd Pd Se Se Se Se Se Se Se Se Pd Pd Pd Pd Pd Pd Pd Pd Se Se Se Se Pd Pd Pd Pd Se Se Se Se Se Se Se Se Pd Pd Pd Pd Pd Pd Pd Pd Se Se Se Se Pd Pd Pd Pd Se Se Se Se Se Se Se Se Pd Pd Pd Pd Pd Pd Pd Pd Se Se Se Se Pd Pd Pd Pd Se Se Se Se Se Se Se Se Pd Pd Pd Pd Pd Pd Pd Pd Se Se Se Se Pd Pd Pd Pd Se Se Se Se Se Se Se Se Pd Pd Pd Pd", "substrate_atoms": 144, "positions_from_the_learned_potential_A": [[1.22, 3.56, 6.69], [4.35, 2.03, 6.69], [2.79, 11.18, 7.63], [11.17, 2.79, 7.68], [4.81, 4.1, 8.63], [0.78, 1.48, 8.62], [3.49, 1.49, 9.79], [2.09, 4.09, 9.79], [11.18, 0.0, 10.77], [2.79, 2.79, 10.77], [1.5, 2.1, 11.76], [4.09, 3.49, 11.76], [4.09, 0.69, 12.94], [1.5, 4.9, 12.94], [0.0, 2.79, 13.93], [2.79, 0.0, 13.93], [2.1, 1.3, 14.92], [3.49, 4.29, 14.92], [0.69, 4.29, 16.09], [4.9, 1.3, 16.09], [2.79, 2.79, 17.08], [0.0, 0.0, 17.08], [4.29, 4.9, 18.08], [1.3, 0.69, 18.08], [1.3, 3.49, 19.25], [4.29, 2.1, 19.25], [2.79, 0.0, 20.17], [11.17, 2.8, 20.23], [4.87, 4.06, 21.25], [0.75, 1.54, 21.22], [3.56, 1.42, 22.34], [2.28, 4.18, 22.56], [0.09, 0.18, 23.4], [2.98, 2.75, 23.37], [1.7, 2.08, 24.34], [4.4, 3.27, 24.35], [1.22, 9.15, 6.69], [4.35, 7.62, 6.69], [2.79, 5.59, 7.63], [11.17, 8.38, 7.68], [4.81, 9.69, 8.63], [0.78, 7.07, 8.62], [3.49, 7.08, 9.79], [2.09, 9.68, 9.79], [11.18, 5.59, 10.77], [2.79, 8.38, 10.77], [1.5, 7.69, 11.76], [4.09, 9.07, 11.76], [4.09, 6.28, 12.94], [1.5, 10.48, 12.94], [0.0, 8.38, 13.93], [2.79, 5.59, 13.93], [2.1, 6.89, 14.92], [3.49, 9.88, 14.92], [0.69, 9.88, 16.09], [4.9, 6.89, 16.09], [2.79, 8.38, 17.08], [0.0, 5.59, 17.08], [4.29, 10.48, 18.08], [1.3, 6.28, 18.08], [1.3, 9.07, 19.25], [4.29, 7.69, 19.25], [2.79, 5.59, 20.22], [11.18, 8.39, 20.24], [4.84, 9.64, 21.22], [0.72, 7.11, 21.25], [3.33, 7.01, 22.54], [2.03, 9.76, 22.35], [0.13, 5.52, 23.48], [2.62, 8.43, 23.36], [1.22, 7.89, 24.34], [3.9, 9.09, 24.34], [6.81, 3.56, 6.69], [9.94, 2.03, 6.69], [8.38, 11.18, 7.63], [5.58, 2.79, 7.68], [10.39, 4.1, 8.63], [6.37, 1.48, 8.62], [9.08, 1.49, 9.79], [7.68, 4.09, 9.79], [5.59, 0.0, 10.77], [8.38, 2.79, 10.77], [7.08, 2.1, 11.76], [9.68, 3.49, 11.76], [9.68, 0.69, 12.94], [7.08, 4.9, 12.94], [5.59, 2.79, 13.93], [8.38, 0.0, 13.93], [7.69, 1.3, 14.92], [9.07, 4.29, 14.92], [6.28, 4.29, 16.09], [10.48, 1.3, 16.09], [8.38, 2.79, 17.08], [5.59, 0.0, 17.08], [9.88, 4.9, 18.08], [6.89, 0.69, 18.08], [6.89, 3.49, 19.25], [9.88, 2.1, 19.25], [8.38, 0.0, 20.17], [5.59, 2.79, 20.24], [10.52, 4.12, 21.26], [6.31, 1.49, 21.23], [9.25, 1.62, 22.21], [7.49, 4.09, 22.27], [5.51, 11.0, 23.4], [8.33, 2.8, 23.15], [7.18, 1.84, 24.09], [9.47, 3.64, 24.24], [6.81, 9.15, 6.69], [9.94, 7.62, 6.69], [8.38, 5.59, 7.63], [5.58, 8.38, 7.68], [10.39, 9.69, 8.63], [6.37, 7.07, 8.62], [9.08, 7.08, 9.79], [7.68, 9.68, 9.79], [5.59, 5.59, 10.77], [8.38, 8.38, 10.77], [7.08, 7.69, 11.76], [9.68, 9.07, 11.76], [9.68, 6.28, 12.94], [7.08, 10.48, 12.94], [5.59, 8.38, 13.93], [8.38, 5.59, 13.93], [7.69, 6.89, 14.92], [9.07, 9.88, 14.92], [6.28, 9.88, 16.09], [10.48, 6.89, 16.09], [8.38, 8.38, 17.08], [5.59, 5.59, 17.08], [9.88, 10.48, 18.08], [6.89, 6.28, 18.08], [6.89, 9.07, 19.25], [9.88, 7.69, 19.25], [8.38, 5.59, 20.17], [5.59, 8.37, 20.23], [10.46, 9.68, 21.23], [6.25, 7.06, 21.26], [9.28, 7.08, 22.27], [7.53, 9.57, 22.22], [5.46, 5.66, 23.48], [8.45, 8.37, 23.14], [7.31, 7.54, 24.24], [9.61, 9.31, 24.09], [1.57, 10.69, 50.91], [4.07, 0.45, 50.91], [10.88, 8.64, 50.7], [5.95, 2.48, 50.7], [4.7, 9.68, 49.7], [0.95, 1.46, 49.7], [6.6, 4.56, 49.7], [10.23, 6.56, 49.68], [1.48, 6.77, 49.46], [7.07, 9.78, 49.45], [4.18, 4.35, 49.47], [9.76, 1.35, 49.45], [9.48, 10.09, 49.42], [3.92, 6.75, 49.64], [7.35, 1.04, 49.42], [1.73, 4.37, 49.64], [1.57, 9.16, 49.1], [4.08, 1.97, 49.1], [9.65, 3.75, 49.29], [7.17, 7.38, 49.29], [3.4, 9.73, 47.57], [2.26, 1.4, 47.56], [8.92, 6.98, 47.62], [7.91, 4.15, 47.62], [5.35, 7.14, 47.66], [0.3, 3.99, 47.67], [10.96, 9.59, 47.53], [5.87, 1.54, 47.53], [4.05, 1.89, 45.93], [1.61, 9.25, 45.93], [7.14, 7.48, 46.0], [9.69, 3.66, 46.0], [4.13, 4.29, 45.76], [9.71, 1.28, 45.74], [1.53, 6.85, 45.75], [7.13, 9.86, 45.74], [7.33, 1.08, 45.71], [1.73, 4.46, 45.78], [9.51, 10.06, 45.71], [3.92, 6.68, 45.78], [0.9, 1.23, 45.53], [4.75, 9.92, 45.53], [10.32, 6.79, 45.56], [6.51, 4.35, 45.56], [1.42, 10.66, 43.92], [4.24, 0.48, 43.92], [7.0, 6.1, 43.92], [9.83, 5.04, 43.92], [10.0, 8.57, 43.92], [6.84, 2.58, 43.92], [4.4, 8.13, 43.92], [1.25, 3.01, 43.92], [4.74, 9.91, 42.28], [0.91, 1.23, 42.28], [6.5, 4.36, 42.28], [10.33, 6.79, 42.28], [1.53, 6.85, 42.06], [7.13, 9.86, 42.08], [4.12, 4.29, 42.06], [9.69, 1.28, 42.08], [9.53, 10.05, 42.08], [3.93, 6.69, 42.06], [7.29, 1.08, 42.09], [1.72, 4.46, 42.06], [1.58, 9.24, 41.87], [4.08, 1.9, 41.87], [9.62, 3.65, 41.86], [7.2, 7.48, 41.86], [3.32, 9.75, 40.23], [2.32, 1.4, 40.23], [8.95, 6.99, 40.23], [7.88, 4.16, 40.23], [5.42, 7.15, 40.23], [0.22, 3.99, 40.23], [10.98, 9.59, 40.23], [5.85, 1.56, 40.23], [4.07, 1.9, 38.58], [1.58, 9.24, 38.58], [7.2, 7.49, 38.59], [9.62, 3.65, 38.59], [4.12, 4.29, 38.39], [9.69, 1.27, 38.37], [1.54, 6.85, 38.39], [7.14, 9.87, 38.37], [7.3, 1.09, 38.37], [1.72, 4.45, 38.39], [9.53, 10.05, 38.37], [3.93, 6.69, 38.39], [0.91, 1.24, 38.17], [4.74, 9.91, 38.18], [10.33, 6.79, 38.17], [6.5, 4.36, 38.17], [1.42, 10.66, 36.53], [4.24, 0.48, 36.53], [7.0, 6.1, 36.53], [9.83, 5.04, 36.53], [10.0, 8.57, 36.53], [6.84, 2.58, 36.53], [4.4, 8.13, 36.53], [1.25, 3.01, 36.53], [4.74, 9.91, 34.89], [0.91, 1.23, 34.89], [6.5, 4.36, 34.9], [10.33, 6.79, 34.9], [1.53, 6.85, 34.67], [7.13, 9.86, 34.69], [4.12, 4.29, 34.67], [9.69, 1.28, 34.7], [9.53, 10.05, 34.7], [3.93, 6.69, 34.67], [7.29, 1.08, 34.7], [1.72, 4.46, 34.67], [1.58, 9.24, 34.48], [4.08, 1.9, 34.48], [9.62, 3.65, 34.48], [7.2, 7.48, 34.47], [3.32, 9.75, 32.84], [2.32, 1.4, 32.84], [8.95, 6.99, 32.84], [7.88, 4.16, 32.84], [5.42, 7.15, 32.84], [0.22, 3.99, 32.84], [10.98, 9.59, 32.84], [5.85, 1.56, 32.84], [4.07, 1.88, 31.21], [1.58, 9.27, 31.21], [7.2, 7.5, 31.25], [9.63, 3.64, 31.25], [4.08, 4.27, 30.97], [9.7, 1.28, 31.0], [1.56, 6.88, 30.96], [7.12, 9.86, 31.0], [7.31, 1.07, 31.01], [1.68, 4.47, 30.92], [9.52, 10.08, 31.01], [3.97, 6.67, 30.93], [0.92, 1.29, 30.75], [4.73, 9.85, 30.75], [10.34, 6.84, 30.84], [6.48, 4.3, 30.84], [1.34, 10.66, 29.18], [4.29, 0.48, 29.18], [6.99, 6.11, 29.29], [9.82, 5.03, 29.28], [9.97, 8.6, 29.19], [6.84, 2.54, 29.19], [4.39, 8.12, 28.98], [1.24, 3.02, 28.98], [4.65, 10.0, 27.41], [0.97, 1.14, 27.41], [6.53, 4.39, 27.64], [10.26, 6.76, 27.63], [1.5, 6.82, 27.36], [7.05, 9.88, 27.31], [4.1, 4.32, 27.37], [9.75, 1.27, 27.31], [9.52, 10.03, 27.27], [3.91, 6.71, 26.98], [7.27, 1.12, 27.28], [1.7, 4.43, 26.97], [1.69, 9.23, 27.21], [3.92, 1.91, 27.22], [9.98, 3.63, 27.31], [6.81, 7.51, 27.31], [8.67, 6.95, 25.86], [8.12, 4.23, 25.87], [11.02, 9.0, 25.69], [5.77, 2.17, 25.7]], "relaxed_positions_A": [[1.22, 3.56, 6.69], [4.35, 2.03, 6.69], [2.79, 11.18, 7.63], [11.17, 2.79, 7.68], [4.81, 4.1, 8.63], [0.78, 1.48, 8.62], [3.49, 1.49, 9.79], [2.09, 4.09, 9.79], [11.18, 0.0, 10.77], [2.79, 2.79, 10.77], [1.5, 2.1, 11.76], [4.09, 3.49, 11.76], [4.09, 0.69, 12.94], [1.5, 4.9, 12.94], [0.0, 2.79, 13.93], [2.79, 0.0, 13.93], [2.1, 1.3, 14.92], [3.49, 4.29, 14.92], [0.69, 4.29, 16.09], [4.9, 1.3, 16.09], [2.79, 2.79, 17.08], [0.0, 0.0, 17.08], [4.29, 4.9, 18.08], [1.3, 0.69, 18.08], [1.3, 3.49, 19.25], [4.29, 2.1, 19.25], [2.79, -0.0, 20.2], [11.17, 2.81, 20.24], [4.87, 4.06, 21.25], [0.76, 1.54, 21.22], [3.6, 1.42, 22.32], [2.25, 4.16, 22.5], [0.08, 0.22, 23.45], [3.01, 2.76, 23.32], [1.76, 2.09, 24.33], [4.41, 3.31, 24.29], [1.22, 9.15, 6.69], [4.35, 7.62, 6.69], [2.79, 5.59, 7.63], [11.17, 8.38, 7.68], [4.81, 9.69, 8.63], [0.78, 7.07, 8.62], [3.49, 7.08, 9.79], [2.09, 9.68, 9.79], [11.18, 5.59, 10.77], [2.79, 8.38, 10.77], [1.5, 7.69, 11.76], [4.09, 9.07, 11.76], [4.09, 6.28, 12.94], [1.5, 10.48, 12.94], [0.0, 8.38, 13.93], [2.79, 5.59, 13.93], [2.1, 6.89, 14.92], [3.49, 9.88, 14.92], [0.69, 9.88, 16.09], [4.9, 6.89, 16.09], [2.79, 8.38, 17.08], [0.0, 5.59, 17.08], [4.29, 10.48, 18.08], [1.3, 6.28, 18.08], [1.3, 9.07, 19.25], [4.29, 7.69, 19.25], [2.79, 5.59, 20.25], [11.18, 8.39, 20.25], [4.83, 9.63, 21.22], [0.73, 7.12, 21.25], [3.35, 7.02, 22.49], [2.0, 9.76, 22.32], [0.12, 5.48, 23.55], [2.59, 8.41, 23.32], [1.19, 7.85, 24.28], [3.84, 9.07, 24.33], [6.81, 3.56, 6.69], [9.94, 2.03, 6.69], [8.38, 11.18, 7.63], [5.58, 2.79, 7.68], [10.39, 4.1, 8.63], [6.37, 1.48, 8.62], [9.08, 1.49, 9.79], [7.68, 4.09, 9.79], [5.59, 0.0, 10.77], [8.38, 2.79, 10.77], [7.08, 2.1, 11.76], [9.68, 3.49, 11.76], [9.68, 0.69, 12.94], [7.08, 4.9, 12.94], [5.59, 2.79, 13.93], [8.38, 0.0, 13.93], [7.69, 1.3, 14.92], [9.07, 4.29, 14.92], [6.28, 4.29, 16.09], [10.48, 1.3, 16.09], [8.38, 2.79, 17.08], [5.59, 0.0, 17.08], [9.88, 4.9, 18.08], [6.89, 0.69, 18.08], [6.89, 3.49, 19.25], [9.88, 2.1, 19.25], [8.38, -0.0, 20.2], [5.59, 2.79, 20.25], [10.53, 4.13, 21.25], [6.31, 1.49, 21.22], [9.25, 1.62, 22.17], [7.48, 4.1, 22.29], [5.51, 10.96, 23.45], [8.31, 2.78, 23.13], [7.15, 1.79, 24.04], [9.48, 3.59, 24.22], [6.81, 9.15, 6.69], [9.94, 7.62, 6.69], [8.38, 5.59, 7.63], [5.58, 8.38, 7.68], [10.39, 9.69, 8.63], [6.37, 7.07, 8.62], [9.08, 7.08, 9.79], [7.68, 9.68, 9.79], [5.59, 5.59, 10.77], [8.38, 8.38, 10.77], [7.08, 7.69, 11.76], [9.68, 9.07, 11.76], [9.68, 6.28, 12.94], [7.08, 10.48, 12.94], [5.59, 8.38, 13.93], [8.38, 5.59, 13.93], [7.69, 6.89, 14.92], [9.07, 9.88, 14.92], [6.28, 9.88, 16.09], [10.48, 6.89, 16.09], [8.38, 8.38, 17.08], [5.59, 5.59, 17.08], [9.88, 10.48, 18.08], [6.89, 6.28, 18.08], [6.89, 9.07, 19.25], [9.88, 7.69, 19.25], [8.38, 5.59, 20.22], [5.59, 8.37, 20.24], [10.46, 9.69, 21.22], [6.23, 7.05, 21.25], [9.29, 7.08, 22.28], [7.52, 9.55, 22.18], [5.47, 5.69, 23.55], [8.46, 8.39, 23.14], [7.3, 7.58, 24.22], [9.63, 9.38, 24.04], [1.56, 10.69, 50.87], [4.07, 0.45, 50.87], [10.87, 8.64, 50.66], [5.94, 2.48, 50.66], [4.7, 9.68, 49.66], [0.95, 1.46, 49.66], [6.6, 4.56, 49.66], [10.22, 6.56, 49.65], [1.47, 6.77, 49.42], [7.06, 9.77, 49.41], [4.17, 4.35, 49.43], [9.75, 1.35, 49.41], [9.48, 10.09, 49.38], [3.92, 6.75, 49.6], [7.34, 1.03, 49.39], [1.72, 4.37, 49.61], [1.57, 9.15, 49.06], [4.08, 1.97, 49.06], [9.65, 3.75, 49.25], [7.17, 7.38, 49.25], [3.39, 9.73, 47.53], [2.25, 1.4, 47.52], [8.91, 6.98, 47.58], [7.91, 4.15, 47.58], [5.34, 7.14, 47.63], [0.3, 3.99, 47.63], [10.96, 9.59, 47.49], [5.87, 1.54, 47.49], [4.05, 1.89, 45.9], [1.6, 9.25, 45.89], [7.14, 7.48, 45.97], [9.68, 3.66, 45.96], [4.12, 4.28, 45.72], [9.7, 1.28, 45.7], [1.52, 6.85, 45.72], [7.12, 9.86, 45.7], [7.32, 1.08, 45.67], [1.73, 4.46, 45.74], [9.5, 10.06, 45.67], [3.92, 6.68, 45.74], [0.9, 1.23, 45.49], [4.75, 9.92, 45.49], [10.31, 6.79, 45.52], [6.51, 4.35, 45.52], [1.41, 10.66, 43.88], [4.24, 0.48, 43.88], [7.0, 6.1, 43.88], [9.82, 5.04, 43.88], [10.0, 8.56, 43.88], [6.83, 2.58, 43.88], [4.4, 8.13, 43.88], [1.25, 3.01, 43.88], [4.73, 9.91, 42.24], [0.9, 1.23, 42.24], [6.49, 4.36, 42.24], [10.33, 6.78, 42.24], [1.53, 6.85, 42.02], [7.13, 9.86, 42.04], [4.11, 4.29, 42.02], [9.68, 1.27, 42.04], [9.53, 10.05, 42.05], [3.93, 6.69, 42.02], [7.29, 1.08, 42.05], [1.71, 4.45, 42.02], [1.57, 9.24, 41.83], [4.07, 1.89, 41.83], [9.62, 3.65, 41.83], [7.2, 7.48, 41.82], [3.32, 9.75, 40.19], [2.32, 1.39, 40.19], [8.94, 6.99, 40.19], [7.88, 4.16, 40.19], [5.41, 7.15, 40.19], [0.22, 3.99, 40.19], [10.97, 9.59, 40.19], [5.85, 1.56, 40.19], [4.07, 1.89, 38.55], [1.57, 9.24, 38.54], [7.2, 7.48, 38.55], [9.62, 3.65, 38.55], [4.11, 4.29, 38.35], [9.69, 1.27, 38.33], [1.53, 6.85, 38.35], [7.13, 9.86, 38.33], [7.29, 1.09, 38.33], [1.71, 4.45, 38.35], [9.53, 10.05, 38.33], [3.93, 6.69, 38.35], [0.91, 1.23, 38.13], [4.73, 9.91, 38.14], [10.33, 6.79, 38.13], [6.49, 4.35, 38.13], [1.41, 10.66, 36.49], [4.24, 0.48, 36.49], [7.0, 6.1, 36.49], [9.82, 5.04, 36.49], [10.0, 8.56, 36.49], [6.83, 2.58, 36.49], [4.4, 8.13, 36.5], [1.25, 3.01, 36.49], [4.73, 9.91, 34.85], [0.9, 1.23, 34.85], [6.49, 4.36, 34.86], [10.33, 6.78, 34.86], [1.53, 6.85, 34.64], [7.13, 9.86, 34.65], [4.11, 4.29, 34.64], [9.68, 1.27, 34.66], [9.53, 10.05, 34.66], [3.93, 6.69, 34.63], [7.29, 1.08, 34.66], [1.71, 4.45, 34.63], [1.57, 9.24, 34.44], [4.07, 1.89, 34.44], [9.62, 3.65, 34.44], [7.2, 7.48, 34.44], [3.32, 9.75, 32.8], [2.32, 1.39, 32.8], [8.94, 6.99, 32.8], [7.88, 4.16, 32.8], [5.41, 7.15, 32.8], [0.22, 3.99, 32.8], [10.97, 9.59, 32.8], [5.85, 1.56, 32.8], [4.05, 1.88, 31.17], [1.59, 9.26, 31.17], [7.2, 7.5, 31.22], [9.62, 3.64, 31.21], [4.06, 4.27, 30.92], [9.7, 1.28, 30.95], [1.57, 6.88, 30.91], [7.12, 9.86, 30.95], [7.31, 1.07, 30.98], [1.67, 4.48, 30.88], [9.51, 10.08, 30.98], [3.97, 6.67, 30.88], [0.91, 1.3, 30.69], [4.73, 9.85, 30.69], [10.36, 6.85, 30.81], [6.45, 4.3, 30.81], [1.34, 10.66, 29.13], [4.29, 0.49, 29.13], [7.03, 6.08, 29.26], [9.78, 5.07, 29.25], [9.99, 8.61, 29.16], [6.81, 2.54, 29.16], [4.38, 8.11, 28.94], [1.25, 3.04, 28.94], [4.66, 9.99, 27.39], [0.96, 1.16, 27.4], [6.54, 4.38, 27.61], [10.25, 6.77, 27.6], [1.54, 6.83, 27.39], [7.07, 9.86, 27.32], [4.07, 4.32, 27.4], [9.73, 1.29, 27.33], [9.54, 10.04, 27.26], [3.93, 6.7, 26.94], [7.26, 1.11, 27.25], [1.69, 4.45, 26.94], [1.69, 9.23, 27.17], [3.93, 1.92, 27.18], [9.93, 3.66, 27.28], [6.86, 7.5, 27.29], [8.71, 6.98, 25.8], [8.07, 4.18, 25.8], [11.01, 8.97, 25.68], [5.77, 2.19, 25.68]], "largest_force_eV_per_A": 0.078}, "notes_on_the_results": {"warnings": ["Alone, the slab of PdSe has states deep in its gap, as a face that isn't fully reconstructed does. Its bare levels, the dipole and the work may therefore be far from a real surface's, and so may the line-up where the crystals hardly bond.", "Alone, the slab of PdSe has rearranged, moving an atom of Pd by 2.2 Å. Its bare levels are that slab's, and the work is measured against it.", "The joined cell is the search's own, and wasn't started again from the lower bare film, so it may not be the lowest. A lower one would have a higher work, and could have another line-up and dipole.", "The comparison with measurements had each search's own bare slabs and joined cell, so it doesn't test a work that is found this way."], "why_null": "Values of bare_ionisation_energy_eV, bare_electron_affinity_eV, valence_offset_eV, conduction_offset_eV, interface_dipole_eV and alignment that aren't known to be sound are left out."}, "run_times": ["structure search with the learned potential PET-MAD and D3 (312 atoms): 952 s on 16 vCPUs (AMD EPYC).", "r²SCAN+rVV10 potentials and edges of a bulk crystal in our DFT code, 2 runs (12 to 48 atoms): 6 to 15 s each on 16 vCPUs (AMD EPYC).", "HSE06 band edges of a bulk crystal in our DFT code (12 atoms): 9 s on 16 vCPUs (AMD EPYC).", "HSE06 band edges of a bulk crystal in our DFT code (48 atoms): 32 s on 60 vCPUs (AMD EPYC).", "r²SCAN+rVV10 relaxation of a slab in our DFT code, 3 runs (144 to 312 atoms): 60 to 5,131 s each on 16 vCPUs (AMD EPYC, Intel Xeon).", "r²SCAN+rVV10 single point of a slab in our DFT code (312 atoms): 451 s on 60 vCPUs (Intel Xeon).", "r²SCAN+rVV10 single point of a slab in our DFT code, 2 runs (144 to 168 atoms): 65 to 407 s each on 16 vCPUs (Intel Xeon).", "r²SCAN+rVV10 single point of a slab in our DFT code, with no result as it stopped with an error, 2 runs: 771 to 1,038 s each on 16 vCPUs (AMD EPYC, Intel Xeon).", "r²SCAN+rVV10 relaxation of the film that starts from the table's slab in our DFT code (168 atoms): 707 s on 16 vCPUs (Intel Xeon).", "r²SCAN+rVV10 single point of the film that starts from the table's slab in our DFT code (168 atoms): 377 s on 16 vCPUs (Intel Xeon).", "HSE06 band edges of BaMoO₄, at listed points and over the zone, in our DFT code (12 atoms): 17 s on 16 vCPUs (AMD EPYC).", "HSE06 band edges of PdSe, at listed points and over the zone, in our DFT code (48 atoms): 74 s on 16 vCPUs (AMD EPYC)."]}